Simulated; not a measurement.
{"formula": "Ac3Al4Si6", "space_group": "P-3m1", "property": "orbital make-up of the electronic states", "method": {"name": "r²SCAN, with Löwdin's projections of the states", "program": "our DFT code", "known_error": "In our tests on 61 crystals, our DFT code and VASP agreed within 0.05 eV on a centre and 1 point on a share nine times in ten, but another choice of orbitals often changes a share by 10 to 60% of itself, and typically moves a centre by 0.1 eV, or by 0.3 for an early metal's d and 0.7 for a metal's p."}, "notes": ["Our DFT code projects the states on free atoms' orbitals, made orthogonal by Löwdin's method, and our own script averages over energy, so counts and shares are approximate.", "A shell's centre is the mean energy of the middle 80% of its filled states, over all its element's atoms, and its marks are the means around their 10% and 90% points. Its count includes its share of the bonds, so a formally empty shell has one too.", "Energies are from the Fermi level, and states are counted down to −12 eV, or −17 for Ac 6d, Al 3p and Si 3p. A shell may have gaps between its marks, so its centre is a mean and needn't be a level. Weight in a distant band can pull a mark far out, and the centre too.", "Densities of states are of both spins, and are converged to about 5%, except beside narrow peaks and in dips. Those at the Fermi level are averaged over about 0.1 eV, so beside a steep edge they take in its tail.", "The rest of the states lies in shells that aren't named, such as most elements' outer s, or in no orbital, as between the atoms. Most metals' empty p shells aren't projected on, so their neighbours' counts and shares take in part of that weight.", "The d shell of Ac is wide enough to take in part of the neighbours' states, so its weight in the filled states and at the Fermi level can be too high.", "The f shell of Ac is empty in the free atom, so its count is mixed in from other states, and its weight in the filled states and at the Fermi level depends much on the projection.", "The values leave out spin–orbit coupling."], "structure": {"cell": {"a": 4.252, "c": 19.237}, "sites": [["Ac", "1a", 0, 0, 0], ["Ac", "2c", 0, 0, 0.3846], ["Al", "2d", "1/3", "2/3", 0.1407], ["Al", "2d", "1/3", "2/3", 0.7611], ["Si", "2d", "1/3", "2/3", 0.2729], ["Si", "2d", "1/3", "2/3", 0.5026], ["Si", "2d", "1/3", "2/3", 0.8927]], "relaxed_in": "r²SCAN", "starting_structure": "a guess, made by putting other elements into another crystal's structure, and relaxing or resizing it with learned potentials"}, "values": {"filled_shells": {"Ac 6d": {"electrons_per_atom": 2.3, "centre_eV": -3.06, "lower_mark_eV": -8.7, "upper_mark_eV": -0.6}, "Ac 5f": {"electrons_per_atom": 0.4, "centre_eV": -3.43, "lower_mark_eV": -8.6, "upper_mark_eV": -0.6}, "Al 3p": {"electrons_per_atom": 1.9, "centre_eV": -4.76, "lower_mark_eV": -9.6, "upper_mark_eV": -1.8}, "Si 3p": {"electrons_per_atom": 3.0, "centre_eV": -3.41, "lower_mark_eV": -7.6, "upper_mark_eV": -1.3}}, "states_at_the_fermi_level_per_eV_per_atom": 0.32, "mean_states_per_eV_per_atom_in_ranges_from_the_fermi_level": {"−1.5 to 0 eV": 0.28, "−0.3 to 0 eV": 0.24, "0 to 0.3 eV": 0.38, "0 to 1.5 eV": 0.47}, "shares_at_the_fermi_level_percent": {"Ac 6d": 36, "Si 3p": 22, "Al 3p": 12, "Ac 5f": 8, "the rest": 23}, "states_at_the_fermi_level_per_eV_per_atom_of_its_element": {"Ac 6d": 0.5, "Ac 5f": 0.11, "Al 3p": 0.13, "Si 3p": 0.15}}, "ground_state": {"method": "r²SCAN", "program": "our DFT code", "energy_above_hull_meV_per_atom": 1, "magnetic_order": "none"}, "notes_on_the_results": {"notes": ["Within 1.5 eV of the Fermi level the density of states, per eV and atom and averaged over about 0.1 eV, is highest (0.62) at +1.20 eV. Within 1.5 eV of the Fermi level it is lowest (0.20) at −0.55 eV."]}, "run_times": {"this_property": ["Our DFT code, r²SCAN single point with density of states (13 atoms, 300 k-points, 1,296-point k-mesh for the density of states): 36 s on 16 vCPUs (Intel Xeon)."]}}